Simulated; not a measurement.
{"material": "Fm-3m GeTe(111) on R-3m Sb₂Te₃(0001)", "family": "junctions of semiconductors and insulators", "design": {"substrate": "Sb2Te3", "film": "GeTe Fm-3m", "fit": 1}, "method": "One abrupt interface between two stoichiometric slabs in vacuum, at 0 K, with the film strained to the substrate. Indices are on the axes of each space group's standard setting. Each crystal was relaxed beforehand in r²SCAN+rVV10 in VASP. The learned potential PET-MAD ranked its faces and endings, and with D3 chose the arrangement, and but for magnetic metals and some other magnets set the film's thinning and inner displacements and each slab's far face, which DFT holds as they are. r²SCAN+rVV10 in our DFT code (PAW, 480 eV, dipole correction) relaxed up to 6 Å on each side of the interface, and the same atoms of each slab alone, for up to three pairs of endings. The values are those of the pair with the highest work of separation less the cost of its two cuts, which is the potential's less what the bare slabs gain in DFT. Band edges are those of the unstrained bulk crystals in HSE06, plus any spin–orbit shift, lined up by the atoms' potentials in each slab's middle, and followed to the interface along any field there. The spin–orbit shifts of Sb₂Te₃ and GeTe are HSE06's own, on that build. They're how far the whole zone's edges move, against the mean potential, when the coupling is turned on.", "check_against_measurements": {"summary": "The valence offsets were compared with published measurements on 103 pairs, whatever face was measured, and the conduction offsets on 40, many of them derived from measured gaps. They were 0.91 and 0.93 eV off (root mean square). Half of the valence offsets were within 0.38 eV, but 19 missed by over 1 eV, and the worst by 3.9 eV. Sorted afterwards, those with a face that is said to be made neutral by a partly filled plane, or with a warning of a field, did no better than predicting no change, and those with a gap of over 6 eV were about 1.2 eV off. The work and the dipole are unchecked. About a fifth of the library was added after this comparison: most of its magnets, ordered alloys and semimetals, every crystal of over 24 atoms, and those with Pr, Nd or a noble gas.", "properties": {"valence offset": {"bar": "missed, with a mean error in a change of 0.92 eV, against a bar of 0.35 and 1.76 for predicting no change", "least_change_taken_as_resolved": "0.95 eV"}, "conduction offset": {"bar": "missed, with a mean error in a change of 0.70 eV, against a bar of 0.35 and 1.42 for predicting no change", "least_change_taken_as_resolved": "0.95 eV"}}}, "known_limit": "Our DFT code often warns that a k-mesh, which is shifted off Γ, lacks the crystal's symmetry. For 107 bulk crystals with that warning, the HSE06 gaps were within 0.1 eV of VASP's. Its effect on the slabs is untested.", "warnings": ["Nothing tests how far the two crystals would react in time, or whether this interface could be grown. Other faces, endings or oxygen contents can give very different values."], "caution": "Some of these results are doubtful; see the notes after them.", "substrate": {"formula": "Sb2Te3", "space_group": "R-3m", "lattice_lengths_A": [4.282, 4.282, 31.137], "face": "(0001)", "cells_in_the_ending": 1, "outer_planes_before_relaxing": "Te, Sb at 1.7 Å", "on_the_relaxed_bare_face": "each element's outermost atom lies at a depth of 0.0 Å for Te and 1.7 Å for Sb", "hse06_gap_eV": null, "r2scan_rvv10_gap_without_spin_orbit_coupling_eV": 0.32, "spin_orbit_coupling_included": true, "bare_ionisation_energy_eV": null, "bare_electron_affinity_eV": null}, "film": {"formula": "GeTe", "space_group": "Fm-3m", "lattice_lengths_A": [5.945, 5.945, 5.945], "face": "(111)", "cells_in_the_ending": 2, "outer_planes_before_relaxing": "Ge, Te₂ at 1.7 Å", "on_the_relaxed_bare_face": "each element's outermost atom lies at a depth of 0.0 Å for Ge and 1.3 Å for Te", "note": "The lattice lengths are the unstrained crystal's, and the bare levels the strained film's.", "hse06_gap_eV": 0.26, "r2scan_rvv10_gap_without_spin_orbit_coupling_eV": 0.12, "spin_orbit_coupling_included": true, "bare_ionisation_energy_eV": 4.47, "bare_electron_affinity_eV": 4.2}, "fit": "2 cells of GeTe(111) on 2 of Sb₂Te₃(0001), with [10-1] along [1-210], in 31.8 Å² and 58 atoms; the film is strained by +1.9% and +1.9% in the plane and −1.5% along its normal", "values": {"valence_offset_eV": null, "conduction_offset_eV": null, "work_of_separation_J_per_m2": 0.48, "shortest_distance_across_A": 3.14, "interface_dipole_eV": null, "alignment": null}, "standard_errors": {"valence_offset_eV": null, "conduction_offset_eV": null, "interface_dipole_eV": null}, "definitions": {"valence_offset_eV": "The film's valence edge less the substrate's.", "conduction_offset_eV": "The film's conduction edge less the substrate's.", "work_of_separation_J_per_m2": "The energy to part the interface into two relaxed slabs, with the film still strained.", "shortest_distance_across_A": "The shortest distance between an atom of the substrate and one of the film.", "interface_dipole_eV": "How far joining raises the film's levels against the substrate's, from where a common vacuum level puts them.", "standard_errors": "Rough allowances for tied endings, a field in a slab, charge in r²SCAN's bands or a semimetal's gap on the k-mesh. They aren't statistical, and leave out the method's own error."}, "search": ["the learned potential PET-MAD, with D3's dispersion, relaxed 32 placings, and has a work of separation of 0.49 J/m² for this one", "Sb₂Te₃ ends, before relaxing and in one cell of its face, in Te, Sb at 1.7 Å", "GeTe(111) is made neutral by a partly filled outer plane, and ends, before relaxing and in 2 cells of its face, in Ge, Te₂ at 1.7 Å"], "other_endings": [], "bonding": "shortest distance across 3.14 Å (Ge–Te, the film's atom first); contacts within 1.17 times their covalent radii and 0.7 Å of both atoms' shortest: none", "structure": {"cell_A": [[4.282, 0.0, 0.0], [0.0, 7.417, 0.0], [0.0, 0.0, 67.2]], "symbols": "Te Sb Te Sb Te Te Sb Te Sb Te Te Sb Te Sb Te Te Sb Te Sb Te Te Sb Te Sb Te Te Sb Te Sb Te Ge Te Te Ge Ge Te Te Ge Ge Te Te Ge Ge Te Te Ge Ge Te Te Ge Ge Te Te Ge Ge Te Te Ge", "substrate_atoms": 30, "positions_from_the_learned_potential_A": [[0.0, 0.0, 6.87], [2.15, 1.24, 8.56], [0.0, 2.47, 10.53], [2.14, 3.71, 12.5], [2.14, 1.24, 14.2], [0.0, 2.47, 17.23], [0.0, 0.0, 18.93], [2.14, 1.24, 20.9], [4.28, 2.47, 22.88], [2.14, 3.71, 24.58], [2.14, 1.24, 27.61], [0.0, 2.47, 29.31], [4.28, 0.0, 31.29], [2.13, 1.24, 33.3], [4.27, 2.5, 34.97], [2.15, 3.71, 6.87], [0.0, 4.95, 8.56], [2.14, 6.18, 10.53], [4.28, 7.42, 12.5], [4.28, 4.94, 14.2], [2.14, 6.18, 17.23], [2.14, 3.71, 18.93], [4.28, 4.94, 20.9], [2.14, 6.18, 22.88], [4.28, 7.42, 24.58], [0.0, 4.94, 27.61], [2.14, 6.18, 29.31], [2.14, 3.71, 31.3], [4.24, 4.91, 33.18], [2.14, 6.16, 34.94], [4.19, 2.29, 60.33], [2.05, 1.06, 58.98], [4.19, 4.67, 58.96], [2.05, 3.57, 57.45], [4.17, 7.32, 56.9], [4.18, 2.22, 55.37], [2.04, 6.01, 55.46], [4.18, 4.77, 53.72], [2.04, 1.06, 53.72], [2.04, 3.54, 52.03], [4.18, 7.24, 52.03], [2.04, 6.01, 50.33], [4.18, 2.3, 50.33], [4.18, 4.77, 48.64], [2.04, 1.06, 48.64], [4.18, 7.24, 46.95], [2.04, 3.54, 46.95], [2.04, 6.01, 45.26], [4.18, 2.3, 45.26], [2.04, 1.06, 43.57], [4.18, 4.77, 43.57], [4.2, 7.31, 41.95], [2.09, 3.54, 41.9], [4.05, 2.18, 40.35], [2.07, 5.98, 39.88], [2.11, 1.11, 38.41], [4.22, 4.84, 38.37], [4.15, 7.21, 37.0]], "relaxed_positions_A": [[0.0, 0.0, 6.87], [2.15, 1.24, 8.56], [0.0, 2.47, 10.53], [2.14, 3.71, 12.5], [2.14, 1.24, 14.2], [0.0, 2.47, 17.23], [0.0, 0.0, 18.93], [2.14, 1.24, 20.9], [4.28, 2.47, 22.88], [2.14, 3.71, 24.58], [2.14, 1.24, 27.61], [0.0, 2.47, 29.31], [4.28, -0.02, 31.3], [2.13, 1.21, 33.32], [4.27, 2.46, 35.01], [2.15, 3.71, 6.87], [0.0, 4.95, 8.56], [2.14, 6.18, 10.53], [4.28, 7.42, 12.5], [4.28, 4.94, 14.2], [2.14, 6.18, 17.23], [2.14, 3.71, 18.93], [4.28, 4.94, 20.9], [2.14, 6.18, 22.88], [4.28, 7.42, 24.58], [0.0, 4.94, 27.61], [2.14, 6.18, 29.31], [2.13, 3.69, 31.29], [4.27, 4.91, 33.25], [2.12, 6.14, 34.99], [4.23, 2.3, 60.22], [2.09, 1.07, 58.86], [4.23, 4.67, 58.84], [2.09, 3.57, 57.33], [4.21, 7.32, 56.79], [4.23, 2.23, 55.25], [2.08, 6.02, 55.34], [4.22, 4.77, 53.6], [2.08, 1.07, 53.6], [2.08, 3.54, 51.91], [4.22, 7.25, 51.91], [2.08, 6.01, 50.22], [4.22, 2.3, 50.22], [4.22, 4.77, 48.53], [2.08, 1.07, 48.53], [4.22, 7.25, 46.84], [2.08, 3.54, 46.84], [2.08, 6.01, 45.15], [4.22, 2.3, 45.15], [2.08, 1.07, 43.46], [4.22, 4.77, 43.46], [4.23, 7.31, 41.79], [2.09, 3.56, 41.75], [4.2, 2.24, 40.29], [2.09, 6.0, 39.87], [2.1, 1.12, 38.39], [4.23, 4.87, 38.34], [4.23, 7.26, 37.04]], "largest_force_eV_per_A": 0.075}, "notes_on_the_results": {"warnings": ["Over the whole zone, and with spin–orbit coupling, HSE06 leaves Sb₂Te₃ next to no gap, so it has no band edges to line up.", "GeTe's bare levels, and so the dipole, are those of its partly filled plane, and may be far from a real surface's. So may the line-up, where the crystals hardly bond.", "Spin–orbit coupling may close or invert GeTe's gap, so its edges may be out by a few tenths of an eV.", "The comparison with measurements had no search of the whole zone, and took every spin–orbit shift from r²SCAN, so it doesn't test how the edges of GeTe are found here."], "why_null": "Values of hse06_gap_eV, bare_ionisation_energy_eV, bare_electron_affinity_eV, valence_offset_eV, conduction_offset_eV, alignment and interface_dipole_eV that aren't known to be sound are left out."}, "run_times": ["structure search with the learned potential PET-MAD and D3 (58 atoms): 96 s on 16 vCPUs (AMD EPYC).", "r²SCAN+rVV10 potentials and edges of a bulk crystal in our DFT code, 2 runs (2 to 5 atoms): 3 to 5 s each on 16 vCPUs (AMD EPYC).", "HSE06 band edges of a bulk crystal in our DFT code, 2 runs (2 to 5 atoms): 5 to 10 s each on 16 vCPUs (AMD EPYC).", "r²SCAN+rVV10 relaxation of a slab in our DFT code, 3 runs (28 to 58 atoms): 18 to 272 s each on 16 vCPUs (AMD EPYC, Intel Xeon).", "r²SCAN+rVV10 single point of a slab in our DFT code, 3 runs (28 to 58 atoms): 25 to 141 s each on 16 vCPUs (AMD EPYC, Intel Xeon).", "HSE06 band edges of Sb₂Te₃, at listed points and over the zone, in our DFT code (5 atoms): 10 s on 16 vCPUs (AMD EPYC).", "HSE06 band edges of Sb₂Te₃ over the zone, without and with spin–orbit coupling, each started from r²SCAN, in our DFT code (5 atoms): 398 s on 16 vCPUs (Intel Xeon).", "HSE06 band edges of GeTe, at listed points and over the zone, in our DFT code (2 atoms): 10 s on 16 vCPUs (AMD EPYC).", "HSE06 band edges of GeTe over the zone, without and with spin–orbit coupling, each started from r²SCAN, in our DFT code (2 atoms): 27 s on 16 vCPUs (Intel Xeon)."]}